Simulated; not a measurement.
{"property": "segregation of a dopant, solute or vacancy to a planar fault", "host": "GaN", "host_structure": "zinc-blende", "fault": "intrinsic stacking fault on (1 1 1)", "guest": "Mn on a site of Ga, at a charge of −1", "series": ["Guests on sites of Ga at the intrinsic stacking fault on (1 1 1) in zinc-blende GaN"], "definition": "A segregation energy is that of the cell with the guest at a site, less that with it at the reference, 10.1 Å from the fault's middle. A negative one means that the fault binds the guest. The cell has a uniform background of opposite charge, and no free carriers. The record is for this charge alone, which needn't be the stable one. The fault is polar: in r²SCAN an electron's potential energy steps by +0.177 eV across it, as the height rises towards the cation face. So a negative guest lies 0.177 eV higher anywhere above the fault, until free carriers screen the step. Its energies are shifted to count from the crystal on the other side, with the repeated cell's own field taken out. Every method takes r²SCAN's step, so they agree more than they otherwise would.", "method": "r²SCAN, with plane waves and PAW, in a fixed periodic cell of 192 sites, in which the faults lie 21 Å apart and the guest 11.0 Å from its images. The learned potential PET-MAD, which knows no charge, relaxed 24 starts, with the guest or its neighbours pushed off each site. r²SCAN relaxed every atom, from each ideal site, shaken and without symmetry. The plane waves faded out smoothly about a cutoff of 510 eV, with Gaussian smearing of 0.01 eV, and energies are taken to zero width. The k-mesh was 2×2×1, shifted off Γ. The DFT code's search for lower electronic states ran on each final structure, and included magnetic ones. HSE06 and PBEsol repeated the main sites as single points on r²SCAN's structures, at 480 and 480 eV. The structures were scaled by 1.000 for PBEsol, which brings the pure host to that functional's own volume. There is no spin–orbit coupling, and no vibration or temperature. Neighbours are listed out to 2.38 Å, or to 1.22 times the nearest one's distance if that is more.", "known_errors": "No segregation energy has been checked against a measurement. Wider or longer cells moved ten guests' energies by 0.003 eV (3%) on average, and at most by 0.019. A search with about three times the starts, and harder shakes, changed one of 32 cases drawn at random by over 0.01 eV: an interstitial H, by 0.08. None of those guests had a lone pair.", "segregation_energy_on_the_site_nearest_the_fault's_middle_eV": {"r2SCAN": 0.129, "HSE06": 0.115, "PBEsol": 0.155}, "agreement": "The methods agree on the sign. They span 0.04, or 30% of their mean size.", "lowest_site_near_the_fault": {"height_ang": -4.87, "segregation_energy_eV": {"r2SCAN": -0.006, "HSE06": -0.013, "PBEsol": 0.001}}, "sites": [{"height_ang": 0.32, "segregation_energy_eV": {"r2SCAN": 0.129, "HSE06": 0.115, "PBEsol": 0.155}, "r2SCAN": {"without_the_guest": {"stacking": "hexagonal", "neighbours_ang": "4 N at 1.947", "bader_charge_e": 1.67}, "neighbours_ang": "1 N at 2.057, 3 N at 2.064", "move_off_the_site_ang": 0.01, "bader_charge_e": 1.31, "moment_muB": 4.31, "gap_on_a_mesh_that_misses_the_band_edges_eV": 1.47}}, {"height_ang": -2.27, "segregation_energy_eV": {"r2SCAN": 0.029, "HSE06": 0.02, "PBEsol": 0.041}, "r2SCAN": {"without_the_guest": {"stacking": "hexagonal", "neighbours_ang": "4 N at 1.948", "bader_charge_e": 1.66}, "neighbours_ang": "3 N at 2.056, 1 N at 2.062", "move_off_the_site_ang": 0.0, "bader_charge_e": 1.3, "moment_muB": 4.29, "gap_on_a_mesh_that_misses_the_band_edges_eV": 1.54}}, {"height_ang": 2.92, "segregation_energy_eV": {"r2SCAN": 0.185}, "r2SCAN": {"without_the_guest": {"stacking": "cubic", "neighbours_ang": "4 N at 1.947", "bader_charge_e": 1.66}, "neighbours_ang": "1 N at 2.058, 3 N at 2.063", "move_off_the_site_ang": 0.02, "bader_charge_e": 1.31, "moment_muB": 4.3, "gap_on_a_mesh_that_misses_the_band_edges_eV": 1.43}}, {"height_ang": -4.87, "segregation_energy_eV": {"r2SCAN": -0.006, "HSE06": -0.013, "PBEsol": 0.001}, "r2SCAN": {"without_the_guest": {"stacking": "cubic", "neighbours_ang": "4 N at 1.948", "bader_charge_e": 1.66}, "neighbours_ang": "3 N at 2.055, 1 N at 2.064", "move_off_the_site_ang": 0.01, "bader_charge_e": 1.3, "moment_muB": 4.28, "gap_on_a_mesh_that_misses_the_band_edges_eV": 1.58}}, {"height_ang": 8.11, "segregation_energy_eV": {"r2SCAN": 0.178}, "r2SCAN": {"without_the_guest": {"stacking": "cubic", "neighbours_ang": "4 N at 1.948", "bader_charge_e": 1.66}, "neighbours_ang": "3 N at 2.055, 1 N at 2.061", "move_off_the_site_ang": 0.0, "bader_charge_e": 1.3, "moment_muB": 4.28, "gap_on_a_mesh_that_misses_the_band_edges_eV": 1.5}}, {"height_ang": -10.06, "role": "the reference", "stands_at_eV": 0.0, "r2SCAN": {"without_the_guest": {"stacking": "cubic", "neighbours_ang": "4 N at 1.948", "bader_charge_e": 1.66}, "neighbours_ang": "3 N at 2.055, 1 N at 2.062", "move_off_the_site_ang": 0.0, "bader_charge_e": 1.3, "moment_muB": 4.28, "gap_on_a_mesh_that_misses_the_band_edges_eV": 1.56}}], "clean_fault_r2SCAN": {"energy_mJ_per_m2": -52.3, "expansion_along_the_normal_ang": -0.007, "volume_for_each_site_ang3": 11.38}, "perfect_crystal_r2SCAN": {"space_group": "F-43m (216)", "unstrained_cell_to_which_the_indices_refer": {"a_ang": 4.499, "b_ang": 4.499, "c_ang": 4.499, "alpha": 90.0, "beta": 90.0, "gamma": 90.0}, "bulk_modulus_at_fixed_shape_and_sites_GPa": 196, "unstrained_gap_eV": 2.18}, "structures_r2SCAN": {"about": "The atoms are those nearest the guest, in Å from it, with z along the fault's normal.", "cell_ang": [[9.543, -5.51, 0.0], [0.0, 11.019, 0.0], [0.0, 0.0, 20.771]], "at_a_height_of_0.32_ang": ["Mn 0.000 0.000 0.000", "N 0.000 0.000 2.057", "N -1.684 -0.972 -0.693", "N 0.000 1.944 -0.693", "N 1.683 -0.972 -0.693", "Ga -1.584 -0.914 2.594", "Ga 0.000 1.828 2.594", "Ga 1.583 -0.914 2.594", "Ga 1.580 2.759 -0.014", "Ga 3.180 -0.011 -0.014", "Ga -1.600 -2.748 -0.014", "Ga 1.599 -2.748 -0.014", "Ga -3.180 -0.011 -0.014", "Ga -1.580 2.759 -0.014", "Ga 0.000 1.847 -2.594", "Ga 1.600 -0.924 -2.594", "Ga -1.600 -0.924 -2.594", "N 0.000 0.000 -3.252"], "at_the_reference": ["Mn 0.000 0.000 0.000", "N 1.677 0.968 -0.688", "N 0.000 -1.937 -0.688", "N -1.677 0.968 -0.688", "N 0.000 0.000 2.062", "Ga -1.583 -0.914 2.598", "Ga 1.583 -0.914 2.598", "Ga 0.000 1.828 2.598", "Ga -1.581 -2.758 -0.011", "Ga -3.179 0.010 -0.011", "Ga -1.598 2.749 -0.011", "Ga 1.599 2.749 -0.011", "Ga 3.180 0.010 -0.011", "Ga 1.581 -2.758 -0.011", "Ga 1.599 0.923 -2.592", "Ga 0.000 -1.846 -2.592", "Ga -1.599 0.923 -2.592"]}, "run_times": ["r²SCAN relaxation of the perfect crystal, in the DFT code (2 atoms): 8 s on 8 vCPUs (AMD EPYC).", "r²SCAN relaxation of a fault, with single points of it and of the perfect crystal, in the DFT code, 2 runs (16 to 34 atoms): 32 to 112 s each on 16 vCPUs (AMD EPYC).", "a search of a guest's sites and forms on the learned potential PET-MAD (192 atoms): 69 s on 16 vCPUs (Intel Xeon).", "r²SCAN runs of the wide cell without a guest, in the DFT code, 2 runs (192 atoms): 22 to 72 s each on 16 vCPUs (AMD EPYC, Intel Xeon).", "r²SCAN relaxation and single point of a guest at one site, in the DFT code, 6 runs (192 atoms): 441 to 2,866 s each on 16 vCPUs (AMD EPYC, Intel Xeon).", "HSE06 single points on r²SCAN's structures, in the DFT code (192 atoms): 139 s on one H100.", "PBEsol search for the perfect crystal's volume, in the DFT code (2 atoms): 4 s on 8 vCPUs (AMD EPYC).", "PBEsol single points on r²SCAN's structures, in the DFT code, 4 runs (192 atoms): 200 to 371 s each on 16 vCPUs (AMD EPYC 9755, Intel Xeon)."]}